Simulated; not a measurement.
{"material": "Pnna GeAsSe(001) on Pnnm FeAs₂(010)", "family": "junctions of semiconductors and insulators", "design": {"substrate": "FeAs2", "film": "GeAsSe", "fit": 1}, "method": "One abrupt interface between two stoichiometric slabs in vacuum, at 0 K, with the film strained to the substrate. Indices are on the axes of each space group's standard setting. Each crystal was relaxed beforehand in r²SCAN+rVV10 in VASP. The learned potential PET-MAD ranked its faces and endings, and with D3 chose the arrangement, and but for magnetic metals and some other magnets set the film's thinning and inner displacements and each slab's far face, which DFT holds as they are. r²SCAN+rVV10 in our DFT code (PAW, 480 eV, dipole correction) relaxed up to 6 Å on each side of the interface, and the same atoms of each slab alone, for up to three pairs of endings. The values are those of the pair with the highest work of separation less the cost of its two cuts, which is the potential's less what the bare slabs gain in DFT. Band edges are those of the unstrained bulk crystals in HSE06, plus any spin–orbit shift from r²SCAN in VASP, lined up by the atoms' potentials in each slab's middle, and followed to the interface along any field there.", "check_against_measurements": {"summary": "The valence offsets were compared with published measurements on 103 pairs, whatever face was measured, and the conduction offsets on 40, many of them derived from measured gaps. They were 0.91 and 0.93 eV off (root mean square). Half of the valence offsets were within 0.38 eV, but 19 missed by over 1 eV, and the worst by 3.9 eV. Sorted afterwards, those with a face that is said to be made neutral by a partly filled plane, or with a warning of a field, did no better than predicting no change, and those with a gap of over 6 eV were about 1.2 eV off. The work and the dipole are unchecked. About a fifth of the library was added after this comparison: most of its magnets, ordered alloys and semimetals, every crystal of over 24 atoms, and those with Pr, Nd or a noble gas.", "properties": {"valence offset": {"bar": "missed, with a mean error in a change of 0.92 eV, against a bar of 0.35 and 1.76 for predicting no change", "least_change_taken_as_resolved": "0.95 eV"}, "conduction offset": {"bar": "missed, with a mean error in a change of 0.70 eV, against a bar of 0.35 and 1.42 for predicting no change", "least_change_taken_as_resolved": "0.95 eV"}}}, "warnings": ["FeAs₂ is taken to have no magnetic order, and so has no spin here, whether or not r²SCAN would give it a moment.", "Nothing tests how far the two crystals would react in time, or whether this interface could be grown. Other faces, endings or oxygen contents can give very different values."], "substrate": {"formula": "FeAs2", "space_group": "Pnnm", "lattice_lengths_A": [5.241, 5.952, 2.864], "face": "(010)", "cells_in_the_ending": 1, "outer_planes_before_relaxing": "As, Fe at 0.8 Å, As at 1.6 Å, As at 3.0 Å", "on_the_relaxed_bare_face": "each element's outermost atom lies at a depth of 0.0 Å for As and 1.0 Å for Fe", "hse06_gap_eV": 1.32, "r2scan_rvv10_gap_without_spin_orbit_coupling_eV": 0.52, "spin_orbit_coupling_included": true, "bare_ionisation_energy_eV": 5.92, "bare_electron_affinity_eV": 4.59}, "film": {"formula": "GeAsSe", "space_group": "Pnna", "lattice_lengths_A": [5.091, 10.189, 11.843], "face": "(001)", "cells_in_the_ending": 1, "outer_planes_before_relaxing": "As₂Se₂, Ge₃ at 1.6 Å, Ge at 1.8 Å", "on_the_relaxed_bare_face": "each element's outermost atom lies at a depth of 0.0 Å for Se, 0.3 Å for As and 1.5 Å for Ge", "note": "The lattice lengths are the unstrained crystal's, and the bare levels the strained film's.", "hse06_gap_eV": 2.28, "r2scan_rvv10_gap_without_spin_orbit_coupling_eV": 1.83, "spin_orbit_coupling_included": true, "bare_ionisation_energy_eV": 6.05, "bare_electron_affinity_eV": 3.78}, "fit": "2 cells of GeAsSe(001) on 7 of FeAs₂(010), with [100] along [100], in 105.1 Å² and 264 atoms; the film is strained by +2.9% and −1.6% in the plane and −0.5% along its normal", "values": {"valence_offset_eV": -0.25, "conduction_offset_eV": 0.7, "work_of_separation_J_per_m2": 0.28, "shortest_distance_across_A": 3.33, "interface_dipole_eV": -0.11, "alignment": "straddling (type I), with the lower conduction edge in FeAs₂ and the higher valence edge in FeAs₂"}, "standard_errors": {}, "definitions": {"valence_offset_eV": "The film's valence edge less the substrate's.", "conduction_offset_eV": "The film's conduction edge less the substrate's.", "work_of_separation_J_per_m2": "The energy to part the interface into two relaxed slabs, with the film still strained.", "shortest_distance_across_A": "The shortest distance between an atom of the substrate and one of the film.", "interface_dipole_eV": "How far joining raises the film's levels against the substrate's, from where a common vacuum level puts them."}, "search": ["the learned potential PET-MAD, with D3's dispersion, relaxed 32 placings, and has a work of separation of 0.29 J/m² for this one", "FeAs₂ ends, before relaxing and in one cell of its face, in As, Fe at 0.8 Å, As at 1.6 Å, As at 3.0 Å", "GeAsSe ends, before relaxing and in one cell of its face, in As₂Se₂, Ge₃ at 1.6 Å, Ge at 1.8 Å"], "other_endings": [], "bonding": "shortest distance across 3.33 Å (As–As, the film's atom first); contacts within 1.17 times their covalent radii and 0.7 Å of both atoms' shortest: none", "structure": {"cell_A": [[0.0, 5.241, 0.0], [-20.045, 0.0, 0.0], [0.0, 0.0, 60.48]], "symbols": "As Fe As As Fe As As Fe As As Fe As As Fe As As Fe As As Fe As As Fe As As Fe As As Fe As As Fe As As Fe As As Fe As As Fe As As Fe As As Fe As As Fe As As Fe As As Fe As As Fe As As Fe As As Fe As As Fe As As Fe As As Fe As As Fe As As Fe As As Fe As As Fe As As Fe As As Fe As As Fe As As Fe As As Fe As As Fe As As Fe As As Fe As As Fe As As Fe As As Fe As As Fe As As Fe As As Fe As As Fe As As Fe As As Fe As As Fe As As Fe As As Fe As As Fe As As Fe As As Fe As As Fe As As Fe As As Fe As As Fe As Se Se As As Ge Ge Ge Ge As As Se Se Se Se As As Ge Ge Ge Ge As As Se Se Se Se As As Ge Ge Ge Ge As As Se Se Se Se As As Ge Ge Ge Ge As As Se Se Se Se As As Ge Ge Ge Ge As As Se Se Se Se As As Ge Ge Ge Ge As As Se Se Se Se As As Ge Ge Ge Ge As As Se Se Se Se As As Ge Ge Ge Ge As As Se Se", "substrate_atoms": 168, "positions_from_the_learned_potential_A": [[-17.18, 4.29, 7.1], [-15.75, 2.69, 8.05], [-17.18, 0.96, 8.74], [-15.75, 3.56, 10.13], [-17.18, 0.0, 10.92], [-15.75, 1.67, 11.73], [-17.18, 4.31, 13.05], [-15.75, 2.62, 13.87], [-17.18, 0.94, 14.69], [-15.75, 3.56, 16.03], [-17.18, 0.0, 16.85], [-15.75, 1.69, 17.66], [-17.18, 4.31, 19.0], [-15.75, 2.62, 19.82], [-17.18, 0.94, 20.64], [-15.75, 3.56, 21.98], [-17.18, 0.0, 22.8], [-15.75, 1.69, 23.62], [-17.18, 4.29, 24.94], [-15.75, 2.62, 25.76], [-17.18, 0.94, 26.54], [-15.75, 3.57, 27.94], [-17.18, 0.06, 28.62], [-15.77, 1.65, 29.58], [-14.31, 4.29, 7.1], [-12.89, 2.69, 8.05], [-14.31, 0.96, 8.74], [-12.88, 3.56, 10.13], [-14.32, 0.0, 10.92], [-12.88, 1.67, 11.73], [-14.32, 4.31, 13.05], [-12.89, 2.62, 13.87], [-14.32, 0.94, 14.69], [-12.89, 3.56, 16.03], [-14.32, 0.0, 16.85], [-12.89, 1.69, 17.66], [-14.32, 4.31, 19.0], [-12.89, 2.62, 19.82], [-14.32, 0.94, 20.64], [-12.89, 3.56, 21.98], [-14.32, 0.0, 22.8], [-12.89, 1.69, 23.62], [-14.32, 4.29, 24.94], [-12.89, 2.62, 25.76], [-14.32, 0.94, 26.55], [-12.89, 3.59, 27.92], [-14.33, 0.07, 28.63], [-12.88, 1.65, 29.51], [-11.45, 4.29, 7.1], [-10.02, 2.69, 8.05], [-11.45, 0.96, 8.74], [-10.02, 3.56, 10.13], [-11.45, 0.0, 10.92], [-10.02, 1.67, 11.73], [-11.45, 4.31, 13.05], [-10.02, 2.62, 13.87], [-11.45, 0.94, 14.69], [-10.02, 3.56, 16.03], [-11.45, 0.0, 16.85], [-10.02, 1.69, 17.66], [-11.45, 4.31, 19.0], [-10.02, 2.62, 19.82], [-11.45, 0.94, 20.64], [-10.02, 3.56, 21.98], [-11.45, 0.0, 22.8], [-10.02, 1.69, 23.62], [-11.46, 4.29, 24.94], [-10.03, 2.62, 25.76], [-11.45, 0.94, 26.55], [-10.02, 3.58, 27.93], [-11.45, 0.06, 28.63], [-10.02, 1.66, 29.57], [-8.59, 4.29, 7.1], [-7.16, 2.69, 8.05], [-8.59, 0.96, 8.74], [-7.16, 3.56, 10.13], [-8.59, 0.0, 10.92], [-7.16, 1.67, 11.73], [-8.59, 4.31, 13.05], [-7.16, 2.62, 13.87], [-8.59, 0.94, 14.69], [-7.16, 3.56, 16.03], [-8.59, 0.0, 16.85], [-7.16, 1.69, 17.66], [-8.59, 4.31, 19.0], [-7.16, 2.62, 19.82], [-8.59, 0.94, 20.64], [-7.16, 3.56, 21.98], [-8.59, 0.0, 22.8], [-7.16, 1.69, 23.62], [-8.6, 4.29, 24.93], [-7.16, 2.63, 25.75], [-8.59, 0.94, 26.54], [-7.17, 3.59, 27.91], [-8.59, 0.07, 28.62], [-7.15, 1.66, 29.51], [-5.72, 4.29, 7.1], [-4.3, 2.69, 8.05], [-5.72, 0.96, 8.74], [-4.29, 3.56, 10.13], [-5.72, 0.0, 10.92], [-4.29, 1.67, 11.73], [-5.73, 4.31, 13.05], [-4.3, 2.62, 13.87], [-5.73, 0.94, 14.69], [-4.3, 3.56, 16.03], [-5.73, 0.0, 16.85], [-4.3, 1.69, 17.66], [-5.73, 4.31, 19.0], [-4.3, 2.62, 19.82], [-5.73, 0.94, 20.64], [-4.3, 3.56, 21.98], [-5.73, 0.0, 22.8], [-4.3, 1.69, 23.62], [-5.73, 4.29, 24.93], [-4.3, 2.62, 25.75], [-5.73, 0.94, 26.53], [-4.29, 3.59, 27.91], [-5.73, 0.06, 28.6], [-4.29, 1.64, 29.49], [-2.86, 4.29, 7.1], [-1.43, 2.69, 8.05], [-2.86, 0.96, 8.74], [-1.43, 3.56, 10.13], [-2.86, 0.0, 10.92], [-1.43, 1.67, 11.73], [-2.86, 4.31, 13.05], [-1.43, 2.62, 13.87], [-2.86, 0.94, 14.69], [-1.43, 3.56, 16.03], [-2.86, 0.0, 16.85], [-1.43, 1.69, 17.66], [-2.86, 4.31, 19.0], [-1.43, 2.62, 19.82], [-2.86, 0.94, 20.64], [-1.43, 3.56, 21.98], [-2.86, 0.0, 22.8], [-1.43, 1.69, 23.62], [-2.86, 4.29, 24.93], [-1.44, 2.62, 25.75], [-2.86, 0.94, 26.54], [-1.44, 3.56, 27.93], [-2.85, 0.06, 28.62], [-1.44, 1.67, 29.6], [-20.04, 4.29, 7.1], [-18.61, 2.69, 8.05], [-20.04, 0.96, 8.74], [-18.61, 3.56, 10.13], [-20.04, 0.0, 10.92], [-18.61, 1.67, 11.73], [0.0, 4.31, 13.05], [-18.61, 2.62, 13.87], [0.0, 0.94, 14.69], [-18.61, 3.56, 16.03], [0.0, 0.0, 16.85], [-18.61, 1.69, 17.66], [0.0, 4.31, 19.0], [-18.61, 2.62, 19.82], [0.0, 0.94, 20.64], [-18.61, 3.56, 21.98], [0.0, 0.0, 22.8], [-18.61, 1.69, 23.62], [-0.0, 4.29, 24.93], [-18.62, 2.62, 25.75], [-0.01, 0.94, 26.54], [-18.62, 3.6, 27.91], [-0.02, 0.06, 28.61], [-18.64, 1.65, 29.48], [-1.02, 2.35, 53.38], [-14.16, 0.45, 53.38], [-16.76, 3.14, 53.13], [-18.47, 4.92, 53.13], [-2.58, 1.4, 51.89], [-15.11, 4.28, 51.72], [-0.07, 3.77, 51.72], [-17.61, 1.41, 51.54], [-13.46, 3.14, 50.31], [-1.71, 4.91, 50.32], [-19.2, 2.33, 50.05], [-16.03, 0.48, 50.06], [-16.05, 3.1, 47.45], [-19.17, 4.94, 47.45], [-1.72, 2.28, 47.23], [-13.47, 0.51, 47.23], [-17.61, 4.02, 45.94], [-0.06, 1.14, 45.81], [-15.12, 1.65, 45.8], [-2.58, 4.02, 45.65], [-18.49, 2.3, 44.37], [-16.76, 0.51, 44.37], [-14.17, 3.08, 44.15], [-1.02, 4.97, 44.15], [-1.02, 2.34, 41.56], [-14.17, 0.45, 41.56], [-16.76, 3.12, 41.33], [-18.48, 4.91, 41.34], [-2.59, 1.4, 40.06], [-15.12, 4.26, 39.9], [-0.07, 3.76, 39.9], [-17.62, 1.39, 39.76], [-13.47, 3.13, 38.48], [-1.72, 4.9, 38.48], [-19.19, 2.31, 38.26], [-16.05, 0.47, 38.26], [-16.02, 3.08, 35.67], [-19.19, 4.96, 35.69], [-1.7, 2.28, 35.42], [-13.46, 0.53, 35.37], [-17.61, 4.02, 34.2], [-0.06, 1.14, 34.0], [-15.12, 1.67, 33.97], [-2.57, 4.02, 33.88], [-18.47, 2.29, 32.59], [-16.77, 0.49, 32.59], [-14.21, 3.15, 32.32], [-1.0, 4.91, 32.36], [-11.04, 2.35, 53.38], [-4.14, 0.45, 53.38], [-6.74, 3.14, 53.13], [-8.44, 4.92, 53.13], [-12.6, 1.4, 51.89], [-5.09, 4.28, 51.72], [-10.09, 3.77, 51.72], [-7.59, 1.41, 51.54], [-3.44, 3.14, 50.31], [-11.74, 4.91, 50.32], [-9.17, 2.33, 50.05], [-6.01, 0.48, 50.06], [-6.03, 3.1, 47.45], [-9.15, 4.94, 47.45], [-11.74, 2.28, 47.23], [-3.45, 0.51, 47.23], [-7.59, 4.02, 45.94], [-10.09, 1.14, 45.81], [-5.1, 1.65, 45.8], [-12.6, 4.02, 45.65], [-8.47, 2.3, 44.37], [-6.74, 0.51, 44.37], [-4.15, 3.08, 44.15], [-11.04, 4.97, 44.15], [-11.05, 2.34, 41.56], [-4.15, 0.45, 41.56], [-6.74, 3.12, 41.33], [-8.46, 4.91, 41.34], [-12.61, 1.4, 40.06], [-5.1, 4.26, 39.9], [-10.09, 3.76, 39.9], [-7.6, 1.39, 39.76], [-3.45, 3.13, 38.48], [-11.75, 4.9, 38.48], [-9.16, 2.31, 38.26], [-6.03, 0.47, 38.26], [-6.01, 3.09, 35.69], [-9.2, 4.96, 35.65], [-11.74, 2.29, 35.37], [-3.43, 0.53, 35.43], [-7.59, 4.02, 34.2], [-10.09, 1.15, 33.96], [-5.09, 1.66, 34.02], [-12.6, 4.03, 33.82], [-8.43, 2.31, 32.58], [-6.73, 0.51, 32.62], [-4.15, 3.11, 32.37], [-11.02, 4.91, 32.3]], "relaxed_positions_A": [[-17.18, 4.29, 7.1], [-15.75, 2.69, 8.05], [-17.18, 0.96, 8.74], [-15.75, 3.56, 10.13], [-17.18, 0.0, 10.92], [-15.75, 1.67, 11.73], [-17.18, 4.31, 13.05], [-15.75, 2.62, 13.87], [-17.18, 0.94, 14.69], [-15.75, 3.56, 16.03], [-17.18, 0.0, 16.85], [-15.75, 1.69, 17.66], [-17.18, 4.31, 19.0], [-15.75, 2.62, 19.82], [-17.18, 0.94, 20.64], [-15.75, 3.56, 21.98], [-17.18, 0.0, 22.8], [-15.75, 1.69, 23.62], [-17.18, 4.29, 24.96], [-15.75, 2.61, 25.78], [-17.18, 0.94, 26.57], [-15.74, 3.54, 27.98], [-17.19, 0.04, 28.62], [-15.75, 1.64, 29.64], [-14.31, 4.29, 7.1], [-12.89, 2.69, 8.05], [-14.31, 0.96, 8.74], [-12.88, 3.56, 10.13], [-14.32, 0.0, 10.92], [-12.88, 1.67, 11.73], [-14.32, 4.31, 13.05], [-12.89, 2.62, 13.87], [-14.32, 0.94, 14.69], [-12.89, 3.56, 16.03], [-14.32, 0.0, 16.85], [-12.89, 1.69, 17.66], [-14.32, 4.31, 19.0], [-12.89, 2.62, 19.82], [-14.32, 0.94, 20.64], [-12.89, 3.56, 21.98], [-14.32, 0.0, 22.8], [-12.89, 1.69, 23.62], [-14.32, 4.29, 24.96], [-12.89, 2.61, 25.78], [-14.32, 0.94, 26.58], [-12.88, 3.53, 27.98], [-14.31, 0.05, 28.64], [-12.86, 1.63, 29.65], [-11.45, 4.29, 7.1], [-10.02, 2.69, 8.05], [-11.45, 0.96, 8.74], [-10.02, 3.56, 10.13], [-11.45, 0.0, 10.92], [-10.02, 1.67, 11.73], [-11.45, 4.31, 13.05], [-10.02, 2.62, 13.87], [-11.45, 0.94, 14.69], [-10.02, 3.56, 16.03], [-11.45, 0.0, 16.85], [-10.02, 1.69, 17.66], [-11.45, 4.31, 19.0], [-10.02, 2.62, 19.82], [-11.45, 0.94, 20.64], [-10.02, 3.56, 21.98], [-11.45, 0.0, 22.8], [-10.02, 1.69, 23.62], [-11.46, 4.29, 24.95], [-10.02, 2.61, 25.78], [-11.46, 0.94, 26.57], [-10.02, 3.54, 27.97], [-11.45, 0.03, 28.62], [-10.03, 1.64, 29.64], [-8.59, 4.29, 7.1], [-7.16, 2.69, 8.05], [-8.59, 0.96, 8.74], [-7.16, 3.56, 10.13], [-8.59, 0.0, 10.92], [-7.16, 1.67, 11.73], [-8.59, 4.31, 13.05], [-7.16, 2.62, 13.87], [-8.59, 0.94, 14.69], [-7.16, 3.56, 16.03], [-8.59, 0.0, 16.85], [-7.16, 1.69, 17.66], [-8.59, 4.31, 19.0], [-7.16, 2.62, 19.82], [-8.59, 0.94, 20.64], [-7.16, 3.56, 21.98], [-8.59, 0.0, 22.8], [-7.16, 1.69, 23.62], [-8.59, 4.29, 24.96], [-7.16, 2.62, 25.77], [-8.59, 0.94, 26.57], [-7.16, 3.54, 27.95], [-8.59, 0.05, 28.63], [-7.14, 1.65, 29.59], [-5.72, 4.29, 7.1], [-4.3, 2.69, 8.05], [-5.72, 0.96, 8.74], [-4.29, 3.56, 10.13], [-5.72, 0.0, 10.92], [-4.29, 1.67, 11.73], [-5.73, 4.31, 13.05], [-4.3, 2.62, 13.87], [-5.73, 0.94, 14.69], [-4.3, 3.56, 16.03], [-5.73, 0.0, 16.85], [-4.3, 1.69, 17.66], [-5.73, 4.31, 19.0], [-4.3, 2.62, 19.82], [-5.73, 0.94, 20.64], [-4.3, 3.56, 21.98], [-5.73, 0.0, 22.8], [-4.3, 1.69, 23.62], [-5.73, 4.29, 24.95], [-4.29, 2.61, 25.77], [-5.73, 0.94, 26.56], [-4.29, 3.53, 27.97], [-5.73, 0.03, 28.6], [-4.31, 1.6, 29.62], [-2.86, 4.29, 7.1], [-1.43, 2.69, 8.05], [-2.86, 0.96, 8.74], [-1.43, 3.56, 10.13], [-2.86, 0.0, 10.92], [-1.43, 1.67, 11.73], [-2.86, 4.31, 13.05], [-1.43, 2.62, 13.87], [-2.86, 0.94, 14.69], [-1.43, 3.56, 16.03], [-2.86, 0.0, 16.85], [-1.43, 1.69, 17.66], [-2.86, 4.31, 19.0], [-1.43, 2.62, 19.82], [-2.86, 0.94, 20.64], [-1.43, 3.56, 21.98], [-2.86, 0.0, 22.8], [-1.43, 1.69, 23.62], [-2.86, 4.29, 24.96], [-1.43, 2.62, 25.77], [-2.86, 0.94, 26.58], [-1.44, 3.53, 27.97], [-2.87, 0.04, 28.63], [-1.44, 1.66, 29.64], [-20.04, 4.29, 7.1], [-18.61, 2.69, 8.05], [-20.04, 0.96, 8.74], [-18.61, 3.56, 10.13], [-20.04, 0.0, 10.92], [-18.61, 1.67, 11.73], [0.0, 4.31, 13.05], [-18.61, 2.62, 13.87], [0.0, 0.94, 14.69], [-18.61, 3.56, 16.03], [0.0, 0.0, 16.85], [-18.61, 1.69, 17.66], [0.0, 4.31, 19.0], [-18.61, 2.62, 19.82], [0.0, 0.94, 20.64], [-18.61, 3.56, 21.98], [0.0, 0.0, 22.8], [-18.61, 1.69, 23.62], [-0.0, 4.29, 24.95], [-18.61, 2.61, 25.77], [-0.0, 0.94, 26.57], [-18.62, 3.54, 27.96], [-0.01, 0.04, 28.63], [-18.62, 1.61, 29.6], [-1.01, 2.4, 53.57], [-14.15, 0.5, 53.56], [-16.75, 3.19, 53.31], [-18.46, 4.97, 53.31], [-2.57, 1.46, 52.07], [-15.1, 4.33, 51.9], [-0.06, 3.82, 51.9], [-17.6, 1.46, 51.73], [-13.45, 3.19, 50.5], [-1.7, 4.96, 50.5], [-19.19, 2.38, 50.24], [-16.02, 0.53, 50.24], [-16.04, 3.15, 47.63], [-19.16, 4.99, 47.63], [-1.71, 2.33, 47.41], [-13.46, 0.56, 47.41], [-17.6, 4.07, 46.12], [-0.05, 1.19, 45.99], [-15.11, 1.7, 45.98], [-2.57, 4.07, 45.84], [-18.48, 2.35, 44.56], [-16.75, 0.56, 44.55], [-14.16, 3.13, 44.33], [-1.01, 5.02, 44.33], [-1.01, 2.39, 41.74], [-14.16, 0.5, 41.74], [-16.75, 3.17, 41.51], [-18.47, 4.96, 41.52], [-2.58, 1.45, 40.24], [-15.11, 4.31, 40.09], [-0.06, 3.81, 40.09], [-17.61, 1.44, 39.95], [-13.46, 3.18, 38.66], [-1.71, 4.95, 38.66], [-19.18, 2.36, 38.44], [-16.04, 0.53, 38.44], [-15.99, 3.12, 35.89], [-19.2, 5.02, 35.93], [-1.71, 2.34, 35.66], [-13.44, 0.57, 35.53], [-17.61, 4.08, 34.45], [-0.05, 1.22, 34.25], [-15.13, 1.71, 34.16], [-2.56, 4.07, 34.1], [-18.47, 2.38, 32.85], [-16.8, 0.55, 32.81], [-14.28, 3.21, 32.51], [-0.96, 4.98, 32.6], [-11.03, 2.4, 53.57], [-4.13, 0.5, 53.56], [-6.73, 3.19, 53.31], [-8.43, 4.97, 53.31], [-12.59, 1.46, 52.07], [-5.08, 4.33, 51.9], [-10.08, 3.82, 51.9], [-7.58, 1.46, 51.73], [-3.43, 3.19, 50.5], [-11.73, 4.96, 50.5], [-9.16, 2.38, 50.24], [-6.0, 0.53, 50.24], [-6.02, 3.15, 47.63], [-9.14, 4.99, 47.63], [-11.73, 2.33, 47.41], [-3.44, 0.56, 47.41], [-7.58, 4.07, 46.12], [-10.08, 1.19, 45.99], [-5.09, 1.7, 45.98], [-12.59, 4.07, 45.84], [-8.46, 2.35, 44.56], [-6.73, 0.56, 44.55], [-4.14, 3.13, 44.33], [-11.03, 5.02, 44.33], [-11.04, 2.39, 41.74], [-4.14, 0.5, 41.74], [-6.73, 3.17, 41.51], [-8.45, 4.96, 41.52], [-12.6, 1.45, 40.24], [-5.09, 4.31, 40.09], [-10.08, 3.81, 40.09], [-7.59, 1.44, 39.95], [-3.44, 3.18, 38.66], [-11.74, 4.95, 38.66], [-9.15, 2.36, 38.44], [-6.02, 0.53, 38.44], [-6.01, 3.12, 35.86], [-9.22, 4.99, 35.79], [-11.74, 2.34, 35.51], [-3.43, 0.57, 35.64], [-7.58, 4.05, 34.37], [-10.09, 1.2, 34.1], [-5.07, 1.69, 34.2], [-12.61, 4.07, 33.95], [-8.4, 2.34, 32.74], [-6.7, 0.53, 32.78], [-4.1, 3.15, 32.56], [-11.02, 4.97, 32.44]], "largest_force_eV_per_A": 0.067}, "run_times": ["structure search with the learned potential PET-MAD and D3 (264 atoms): 697 s on 16 vCPUs (AMD EPYC).", "r²SCAN+rVV10 potentials and edges of a bulk crystal in our DFT code, 2 runs (6 to 24 atoms): 11 to 32 s each on 16 vCPUs (AMD EPYC, Intel Xeon).", "HSE06 band edges of a bulk crystal in our DFT code (6 atoms): 8 s on 16 vCPUs (AMD EPYC).", "HSE06 band edges of a bulk crystal in our DFT code (24 atoms): 33 s on 60 vCPUs (Intel Xeon).", "r²SCAN+rVV10 relaxation of a slab in our DFT code (264 atoms): 3,596 s on 60 vCPUs (Intel Xeon).", "r²SCAN+rVV10 single point of a slab in our DFT code (264 atoms): 414 s on 60 vCPUs (Intel Xeon).", "r²SCAN+rVV10 relaxation of a slab in our DFT code, 2 runs (96 to 168 atoms): 77 to 635 s each on 16 vCPUs (AMD EPYC).", "r²SCAN+rVV10 single point of a slab in our DFT code, 2 runs (96 to 168 atoms): 89 to 274 s each on 16 vCPUs (AMD EPYC, Intel Xeon)."]}